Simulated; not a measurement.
{"formula": "Ce8TaS17", "space_group": "C2/m", "property": "orbital make-up of the electronic states", "method": {"name": "r²SCAN, with Löwdin's projections of the states", "program": "our DFT code", "known_error": "In our tests on 61 crystals, our DFT code and VASP agreed within 0.05 eV on a centre and 1 point on a share nine times in ten, but another choice of orbitals often changes a share by 10 to 60% of itself, and typically moves a centre by 0.1 eV, or by 0.3 for an early metal's d and 0.7 for a metal's p."}, "notes": ["Our DFT code projects the states on free atoms' orbitals, made orthogonal by Löwdin's method, and our own script averages over energy, so counts and shares are approximate.", "A shell's centre is the mean energy of the middle 80% of its filled states, over all its element's atoms, and its marks are the means around their 10% and 90% points. Its count includes its share of the bonds, so a formally empty shell has one too.", "Energies are from the Fermi level, and states are counted down to −12 eV, or −17 for Ce 5d, Ta 5d and S 3p. A shell may have gaps between its marks, so its centre is a mean and needn't be a level. Weight in a distant band can pull a mark far out, and the centre too.", "Densities of states are of both spins, and are converged to about 5%, except beside narrow peaks and in dips. Those at the Fermi level are averaged over about 0.1 eV, so beside a steep edge they take in its tail.", "The rest of the states lies in shells that aren't named, such as most elements' outer s, or in no orbital, as between the atoms. Most metals' empty p shells aren't projected on, so their neighbours' counts and shares take in part of that weight.", "The d shell of Ce is wide enough to take in part of the neighbours' states, so its weight in the filled states and at the Fermi level can be too high.", "These states are calculated without spin–orbit coupling, which would split Ce 4f and Ta 5d.", "The remaining notes are on the crystal's structure and ground state.", "r²SCAN leaves the 4f electron of trivalent Ce at the Fermi level, which can make an insulator a metal. A partly filled 4f shell has several states in r²SCAN, and a calculation can end in one that is up to 0.1 eV per atom above the lowest.", "r²SCAN can give a metal moments that are too large, or that the real one lacks, and can choose the wrong order."], "caution": "The crystal's structure or ground state is in some doubt; see the notes after the results.", "structure": {"cell": {"a": 13.454, "b": 8.638, "c": 10.618, "beta": 100.54}, "sites": [["Ce", "4i", 0.2088, 0, 0.4605], ["Ce", "4i", 0.3212, 0, 0.9764], ["Ce", "8j", 0.0589, 0.2465, 0.7006], ["Ta", "2a", 0, 0, 0], ["S", "2c", 0, 0, 0.5], ["S", "4i", 0.0611, 0, 0.2262], ["S", "4i", 0.208, 0, 0.721], ["S", "4i", 0.3023, 0, 0.2467], ["S", "4i", 0.4813, 0, 0.8317], ["S", "8j", 0.1285, 0.1896, 0.9715], ["S", "8j", 0.128, 0.3007, 0.4658]], "relaxed_in": "r²SCAN", "starting_structure": "a guess, made by putting other elements into another crystal's structure, and relaxing or resizing it with learned potentials"}, "values": {"filled_shells": {"Ce 5d": {"electrons_per_atom": 2.0, "centre_eV": null, "lower_mark_eV": null, "upper_mark_eV": -1.7}, "Ce 4f": {"electrons_per_atom": 1.0, "centre_eV": -1.09, "lower_mark_eV": -2.7, "upper_mark_eV": 0.0}, "Ta 5d": {"electrons_per_atom": 3.5, "centre_eV": null, "lower_mark_eV": null, "upper_mark_eV": -2.2}, "S 3p": {"electrons_per_atom": 4.5, "centre_eV": -2.65, "lower_mark_eV": -4.4, "upper_mark_eV": -1.2}}, "states_at_the_fermi_level_per_eV_per_atom": 0.91, "mean_states_per_eV_per_atom_in_ranges_from_the_fermi_level": {"−1.5 to 0 eV": 0.51, "−0.3 to 0 eV": 0.36, "0 to 0.3 eV": 0.58, "0 to 1.5 eV": 2.64}, "shares_at_the_fermi_level_percent": {"Ce 4f": 94, "S 3p": 4, "Ce 5d": 1, "the rest": 1}, "states_at_the_fermi_level_per_eV_per_atom_of_its_element": {"Ce 5d": 0.037, "Ce 4f": 2.77, "Ta 5d": 0.09, "S 3p": 0.058}}, "ground_state": {"method": "r²SCAN", "program": "our DFT code", "energy_above_hull_meV_per_atom": 6, "magnetic_order": "ferromagnetic", "kind_of_order_is_decided_in_this_method": false}, "notes_on_the_results": {"notes": ["Part of Ce 5d lies far down, among the s bands, which pull its lower mark down to −12.2 eV, and can pull its centre too, which comes out at −4.16 eV, so neither is given as a value.", "Part of Ta 5d lies far down, among the s bands, which pull its lower mark down to −10.8 eV, and can pull its centre too, which comes out at −4.58 eV, so neither is given as a value.", "Within 1.5 eV of the Fermi level the density of states, per eV and atom and averaged over about 0.1 eV, is highest (4.33) at +1.05 eV. It stays above half of that from +0.83 to +1.43 eV. Within 1.5 eV of the Fermi level it is lowest (0.014) at −0.30 eV.", "The remaining notes are on the crystal's structure and ground state.", "The magnetic order is undecided, since the lowest states are too close to rank with confidence."]}, "run_times": {"this_property": ["Our DFT code, r²SCAN single point with density of states (26 atoms, 100 k-points, 567-point k-mesh for the density of states, spin-polarised): 11 min on 16 vCPUs (Intel Xeon)."]}}